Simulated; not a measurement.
{"property": "how strain changes a point defect's energies", "host": "crystalline InGaZnO4 with Ga and Zn ordered", "formula": "InGaZnO4", "defect": "an interstitial O", "symbol": "O_i", "method": "Plane-wave PAW DFT, in a supercell of 168 sites with one k-point away from Γ, Gaussian smearing of 0.01 eV and no symmetry, at 0 K and without vibrations, dispersion or spin–orbit coupling. Each charge starts from its own lowest site, structure and spin, which a search of many sites, rebonded shapes and random moves had found in r²SCAN and HSE06, without strain and with an older build. HSE06 relaxed the atoms to 0.005 eV/Å without strain, and to 0.01 at each strain of the series. DD-r²SCAN and r²SCAN each moved the atoms again, without strain. Each method has its own lattice and elastic constants, and its cutoff's middle is 510 eV in HSE06, 570 eV in DD-r²SCAN and 570 eV in r²SCAN. DD-r²SCAN is a dielectric-dependent global hybrid on r²SCAN, whose 24.7% of exact exchange is the inverse of r²SCAN's optical permittivity. Each relaxed cell was searched for lower electronic states, with an open shell's net spin held. A strained one starts from the unstrained structure and magnetic order, so another form may come lower under strain. Dipoles come from the stress less the perfect supercell's, averaged over the defect's own symmetry. Charged formation energies have Kumagai and Oba's correction, with r²SCAN's static permittivity and its slope in the strain. Their dipoles take the band edge's own slope, in place of the program's estimated offset.", "known_error": "Against measurements, and as a share of their mean size, HSE06 missed the volumes of 12 dopants in Si, Ge, GaAs and diamond by 20% on average, the pressure shifts of 16 levels in Si, Ge, GaAs and InP by 19%, and the traceless dipoles of 6 defects in Si and diamond by 26%, with every clear sign right. Most of those levels' shifts are largely the band's own. No other host was checked, and so no oxide or nitride.", "definitions": "Strain and stress are positive in tension. The conventional cell's a lies along x and its b in the plane of x and y, and tensors are listed as xx, yy, zz, yz, xz and xy. The elastic dipole is minus the formation energy's slope in the strain, with the atoms' chemical potentials fixed. The relaxation volume is that energy's slope in the pressure, where 1 Å³ is 6.24 meV/GPa. It's the crystal's change of volume at a fixed number of sites. An atom's listed neighbours are only its nearest, and may leave out bonds that are over about a tenth longer. A charged defect's values depend on where its electrons go, and have the Fermi level tied to the valence band's top unless they name the conduction band. Where a strain splits either edge, dipoles and slopes take its mean, while the series takes the highest valence state and the lowest conduction one. Under biaxial strain the crystal is a film on the named plane with a free face, and under uniaxial stress a bar along the named direction with free sides, both by linear elasticity. The values hold only for the printed form and its copies under the host's symmetry. Any form on an unlike site or along an unlike bond wasn't strained, though it can lie close in energy and have slopes of the other sign.", "notes": ["All the methods share a supercell and k-point that needn't have the host's symmetry. Where an unpaired electron has nearly equal orbitals to choose from, that can pick one or turn the dipole."], "host_crystal": {"space_group": "P2/m", "a_b_c_Å": {"HSE06": [5.751, 3.292, 8.862], "DD-r²SCAN": [5.718, 3.272, 8.774], "r²SCAN": [5.758, 3.296, 8.828]}, "β_in_HSE06_degrees": 103.1, "volume_per_atom_Å3": {"HSE06": 11.67, "DD-r²SCAN": 11.42, "r²SCAN": 11.65}, "bulk_modulus_GPa": {"HSE06": 171, "DD-r²SCAN": 189, "r²SCAN": 176}, "elastic_constants_in_HSE06_GPa": {"C11": 278, "C12": 146, "C13": 133, "C15": 8, "C22": 283, "C23": 132, "C25": -10, "C33": 206, "C35": 2, "C44": 73, "C46": -11, "C55": 71, "C66": 66}, "band_gap_eV": {"HSE06": 3.03, "DD-r²SCAN": 4.2, "r²SCAN": 1.79}, "gap_under_pressure_meV_per_GPa": {"HSE06": 23.1, "DD-r²SCAN": 23.0, "r²SCAN": 19.7}, "dipole_to_add_per_unit_charge_for_the_conduction_band_in_HSE06_eV": [6.1, 8.3, 1.0, 0.0, 0.0, 0.0]}, "states": [{"charge": 1, "net_spin_μB": 1, "structure_in_HSE06": {"point_group_within_0.04_Å": "m", "in_words": "One O has 1 O at 1.30 Å and 1 Ga at 2.05 Å, and lies 0.65 Å from a site of O, which in the perfect crystal has 4 neighbours at a mean 2.15 Å. One O has 1 O at 1.30 Å and 2 In at 2.27 Å, and lies 0.70 Å from a site of O, which in the perfect crystal has 4 neighbours at a mean 2.15 Å. The host's other largest moves are Ga by 0.43 Å, In by 0.36 Å and In by 0.36 Å. The largest moments, in μB, are 0.47 on O and 0.41 on O.", "nearest_atoms_Å": ["O 0.61 0.00 0.22", "O -0.61 0.00 -0.22", "Ga 0.14 0.00 2.21", "In -0.98 -1.75 -1.62", "In -0.98 1.76 -1.61"]}, "Bader_charges_and_volumes_in_HSE06": "O -0.40 e and 10.4 Å³; O -0.42 e and 9.9 Å³; the perfect host's Ga +1.99 e and 8.0 Å³; the perfect host's In +1.98 e and 11.6 Å³; the perfect host's O -1.33 e and 13.1 Å³; the perfect host's Zn +1.35 e and 9.8 Å³", "elastic_dipole_eV": {"HSE06": [11.9, 6.4, 21.4, 0.0, 5.1, 0.0], "DD-r²SCAN": [12.5, 6.8, 22.2, 0.0, 5.2, 0.0], "r²SCAN": [11.9, 6.6, 20.8, 0.0, 4.5, 0.0]}, "relaxation_volume_Å3": {"HSE06": 14.5, "DD-r²SCAN": 13.4, "r²SCAN": 13.4}, "relaxation_volume_with_the_Fermi_level_at_the_conduction_band_Å3": {"HSE06": 18.2, "DD-r²SCAN": 17.1, "r²SCAN": 16.5}, "slopes_of_the_formation_energy": {"meV_per_%_of_biaxial_strain": {"(0 0 1)": {"HSE06": 89, "DD-r²SCAN": 77, "r²SCAN": 67}}, "meV_per_%_of_strain_under_uniaxial_stress": {"[1 0 0]": {"HSE06": 4, "DD-r²SCAN": -4, "r²SCAN": -5}}}}, {"charge": 0, "net_spin_μB": 0, "structure_in_HSE06": {"point_group_within_0.1_Å": "m", "in_words": "One O has 1 O at 1.42 Å, 1 Ga at 1.90 Å and 1 In at 2.17 Å, and lies 0.75 Å from a site of O, which in the perfect crystal has 4 neighbours at a mean 2.15 Å. One O has 1 O at 1.42 Å and 2 In at 2.11 Å, and lies 0.70 Å from a site of O, which in the perfect crystal has 4 neighbours at a mean 2.15 Å. The host's other largest moves are Ga by 0.32 Å.", "nearest_atoms_Å": ["O 0.65 0.00 0.29", "O -0.65 0.00 -0.29", "Ga 0.12 0.00 2.12", "In -1.01 1.72 -1.46", "In -1.00 -1.71 -1.47", "In 2.06 0.00 -1.36"]}, "Bader_charges_and_volumes_in_HSE06": "O -0.72 e and 10.9 Å³; O -0.71 e and 10.2 Å³", "elastic_dipole_eV": {"HSE06": [12.1, 6.9, 13.0, 0.0, 4.8, 0.0], "DD-r²SCAN": [12.6, 7.2, 13.8, 0.0, 5.1, 0.0], "r²SCAN": [11.9, 6.7, 13.1, 0.0, 4.8, 0.0]}, "relaxation_volume_Å3": {"HSE06": 10.6, "DD-r²SCAN": 10.0, "r²SCAN": 10.1}, "slopes_of_the_formation_energy": {"meV_per_%_of_biaxial_strain": {"(0 0 1)": {"HSE06": -26, "DD-r²SCAN": -31, "r²SCAN": -28}}, "meV_per_%_of_strain_under_uniaxial_stress": {"[1 0 0]": {"HSE06": -35, "DD-r²SCAN": -38, "r²SCAN": -36}}}}, {"charge": -2, "net_spin_μB": 0, "structure_in_HSE06": {"point_group_within_0.1_Å": "1", "in_words": "One O has 1 Ga at 1.80 Å, 2 Zn at 2.01 to 2.06 Å and 1 In at 2.23 Å, and lies 0.85 Å from a site of O, which in the perfect crystal has 4 neighbours at a mean 2.00 Å. One O lies between the sites, with 1 Ga at 1.86 Å, 1 Zn at 1.97 Å and 2 Zn at 2.14 to 2.20 Å. The host's other largest moves are O by 0.64 Å, O by 0.37 Å and In by 0.35 Å.", "nearest_atoms_Å": ["O 0.88 0.10 0.90", "O -0.88 -0.10 -0.90", "Ga 2.62 0.07 0.46", "Ga 0.48 0.06 -2.16", "Zn -0.38 -1.47 0.43", "Zn -0.36 1.58 0.33", "Zn -2.12 -1.52 -2.03", "In 0.66 0.08 3.11", "O -0.14 -1.80 -2.50", "O 2.88 0.06 2.40"]}, "Bader_charges_and_volumes_in_HSE06": "O -1.33 e and 12.1 Å³; O -1.32 e and 10.5 Å³", "elastic_dipole_eV": {"HSE06": [11.1, 16.0, -0.1, 1.2, 1.4, -0.1], "DD-r²SCAN": [10.9, 16.4, -0.7, 1.3, 1.5, 0.0], "r²SCAN": [9.5, 14.6, -1.7, 1.4, 1.8, -0.1]}, "relaxation_volume_Å3": {"HSE06": 6.0, "DD-r²SCAN": 5.6, "r²SCAN": 5.1}, "relaxation_volume_with_the_Fermi_level_at_the_conduction_band_Å3": {"HSE06": -1.4, "DD-r²SCAN": -1.8, "r²SCAN": -1.2}, "slopes_of_the_formation_energy": {"meV_per_%_of_biaxial_strain": {"(0 0 1)": {"HSE06": -273, "DD-r²SCAN": -284, "r²SCAN": -264}}, "meV_per_%_of_strain_under_uniaxial_stress": {"[1 0 0]": {"HSE06": -60, "DD-r²SCAN": -53, "r²SCAN": -50}}}}], "levels": [{"transition": "(+1/0)", "notes": ["In r²SCAN it lies outside the gap."], "above_the_valence_band_eV": {"HSE06": 0.79, "DD-r²SCAN": 1.24, "r²SCAN": -0.14}, "growth_of_its_distance_from_the_valence_band_meV_per_GPa": {"HSE06": -25, "DD-r²SCAN": -21, "r²SCAN": -20}, "growth_of_its_distance_from_the_conduction_band_meV_per_GPa": {"HSE06": 48, "DD-r²SCAN": 44, "r²SCAN": 40}}, {"transition": "(0/-2)", "above_the_valence_band_eV": {"HSE06": 2.82, "DD-r²SCAN": 3.29, "r²SCAN": 1.71}, "growth_of_its_distance_from_the_valence_band_meV_per_GPa": {"HSE06": -14, "DD-r²SCAN": -14, "r²SCAN": -16}, "growth_of_its_distance_from_the_conduction_band_meV_per_GPa": {"HSE06": 37, "DD-r²SCAN": 37, "r²SCAN": 35}}], "agreement_of_the_methods": "Each of the defect's volumes and slopes has 3 methods. Of the 14 that aren't close to zero, they agree on every sign, and their range is a median 13% of the largest size. They agree on the order of the charges' volumes.", "series_in_HSE06": {"hydrostatic_pressure": {"volume_change_%": [-1.5, 0.0, 1.5], "pressure_GPa": [2.68, 0.0, -2.45], "band_gap_eV": [3.092, 3.032, 2.974], "charge_+1": {"change_in_formation_energy_meV": [237, 0, -232], "the_same_at_the_conduction_band_meV": [296, 0, -291], "mean_distance_from_O_to_its_1_nearest_O_Å": [1.297, 1.297, 1.297]}, "charge_0": {"change_in_formation_energy_meV": [173, 0, -166], "mean_distance_from_O_to_its_1_nearest_O_Å": [1.415, 1.417, 1.419]}, "charge_-2": {"change_in_formation_energy_meV": [92, 0, -100], "mean_distance_from_O_to_its_1_nearest_Ga_Å": [1.827, 1.831, 1.833]}, "(+1/0)_above_the_valence_band_eV": [0.726, 0.791, 0.857], "(0/-2)_above_the_valence_band_eV": [2.778, 2.818, 2.851]}, "biaxial_strain_on_(0 0 1)": {"strain_%": [-2.0, -1.0, 0.0, 1.0, 2.0], "stress_GPa": [-5.47, -2.64, 0.0, 2.47, 4.77], "volume_change_per_unit_strain": 0.71, "band_gap_eV": [3.303, 3.166, 3.032, 2.904, 2.783], "rise_of_the_valence_top_beyond_its_mean_slope_meV": [0, 0, 0, -1, -5], "charge_+1": {"change_in_formation_energy_meV": [-190, -94, 0, 92, 178], "the_same_at_the_conduction_band_meV": [81, 39, 0, -37, -72], "mean_distance_from_O_to_its_1_nearest_O_Å": [1.297, 1.297, 1.297, 1.297, 1.296]}, "charge_0": {"change_in_formation_energy_meV": [65, 29, 0, -23, -40], "mean_distance_from_O_to_its_1_nearest_O_Å": [1.418, 1.417, 1.417, 1.416, 1.416]}, "charge_-2": {"change_in_formation_energy_meV": [500, 263, 0, -287, -590], "mean_distance_from_O_to_its_1_nearest_Ga_Å": [1.824, 1.828, 1.831, 1.834, 1.838]}, "(+1/0)_above_the_valence_band_eV": [1.045, 0.914, 0.791, 0.676, 0.572], "(0/-2)_above_the_valence_band_eV": [3.036, 2.935, 2.818, 2.687, 2.544]}, "uniaxial_stress_along_[1 0 0]": {"strain_%": [-1.0, 0.0, 1.0], "stress_GPa": [-1.73, 0.0, 1.7], "volume_change_per_unit_strain": 0.24, "band_gap_eV": [3.063, 3.032, 3.002], "charge_+1": {"change_in_formation_energy_meV": [-5, 0, 4], "the_same_at_the_conduction_band_meV": [26, 0, -26], "mean_distance_from_O_to_its_1_nearest_O_Å": [1.297, 1.297, 1.297]}, "charge_0": {"change_in_formation_energy_meV": [35, 0, -34], "mean_distance_from_O_to_its_1_nearest_O_Å": [1.417, 1.417, 1.417]}, "charge_-2": {"change_in_formation_energy_meV": [59, 0, -60], "mean_distance_from_O_to_its_1_nearest_Ga_Å": [1.828, 1.831, 1.834]}, "(+1/0)_above_the_valence_band_eV": [0.831, 0.791, 0.752], "(0/-2)_above_the_valence_band_eV": [2.83, 2.818, 2.805]}}, "run_times": ["HSE06 relaxation and search for lower states of the perfect supercell, in the DFT code (168 atoms): 39 s on one H100.", "HSE06 relaxation and search for lower states, in the DFT code, 3 runs (169 atoms): 30 to 45 s each on one H200.", "HSE06 relaxations and searches for lower states under strain of the perfect supercell, in the DFT code, 3 runs (168 atoms): 62 to 110 s each on one H200.", "HSE06 relaxations and searches for lower states under strain, in the DFT code, 3 runs (169 atoms): 221 to 255 s each on one H200.", "DD-r²SCAN relaxation and search for lower states of the perfect supercell, in the DFT code (168 atoms): 48 s on one H200.", "DD-r²SCAN relaxation and search for lower states, in the DFT code, 3 runs (169 atoms): 44 to 58 s each on one H200.", "r²SCAN relaxation and search for lower states of the perfect supercell, in the DFT code (168 atoms): 88 s on 16 vCPUs (AMD EPYC).", "r²SCAN relaxation and search for lower states, in the DFT code, 3 runs (169 atoms): 80 to 153 s each on 16 vCPUs (AMD EPYC)."]}